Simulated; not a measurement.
{"formula": "Sr2LuRhO6", "space_group": "P2_1/c", "property": "magnetic ground state among collinear orders", "method": {"name": "r²SCAN", "program": "dft", "known_error": "On oxides and halides that come out as metals without a U in our tests, it told rightly whether a magnet has a net moment or is an antiferromagnet in 25 of 44, and gave moments to 32 of 38 that have no magnetic order. Its competing phases and elements may have used any of our builds. Put on one zero, their energies agreed within 0.13 meV per atom in nine of ten, but about one magnetic run in fifty ended in another state."}, "notes": ["The moments are spins alone, and a site's is that within a sphere whose radius is about 0.4 of its atom's shortest bond. That holds only a third to three quarters of a 4d or 5d ion's spin.", "A label such as O1 counts that element's sites, in the structure's order.", "Without a U, r²SCAN can turn an insulating oxide or halide with moments into a metal.", "r²SCAN can give a metal moments that are too large, or that the real one lacks, and can choose the wrong order."], "caution": "Some of these results are doubtful; see the notes after them.", "structure": {"cell": {"a": 5.728, "b": 5.726, "c": 9.887, "beta": 125.11}, "sites": [["Sr", "4e", 0.2563, 0.0269, 0.751], ["Lu", "2a", 0, 0, 0], ["Rh", "2d", 0.5, 0, 0.5], ["O", "4e", 0.2002, 0.0106, 0.2629], ["O", "4e", 0.2651, 0.7073, 0.0326], ["O", "4e", 0.3279, 0.2306, 0.0333]], "relaxed_in": "r²SCAN", "starting_structure": "a guess, made by putting other elements into another crystal's structure, and relaxing or resizing it with learned potentials"}, "values": {"magnetic_order": "ferromagnetic", "kind_of_order_is_decided_in_this_method": true, "net_moment_μB_per_formula_unit": 2.0, "magnetisation_T": 0.18, "site_moments_μB": {"Rh": 0.92, "O1": 0.13, "O2": 0.13, "O3": 0.13}, "spin_polarisation_at_fermi_level_percent": -100, "whole_band_gap_of_the_insulating_spin_eV": 2.91, "list_of_orders": [{"order": "parallel spins", "energy_meV_per_magnetic_atom": 0}, {"order": "spins opposed in 1/4 of the Rh–Rh pairs at 5.72 Å", "energy_meV_per_magnetic_atom": 25}, {"order": "spins opposed in 1/3 of the Rh–Rh pairs at 5.72 Å", "energy_meV_per_magnetic_atom": 37}, {"order": "spins opposed in half of the Rh–Rh pairs at 5.72 Å", "energy_meV_per_magnetic_atom": 46}]}, "ground_state": {"method": "r²SCAN", "program": "dft", "energy_above_hull_meV_per_atom": 0}, "notes_on_the_results": {"notes": ["By their coarse meshes of k-points, the list's energies can be several meV off.", "The polarisation is averaged over about 0.1 eV, and is negative since it favours the minority spin.", "This is the lowest state found from ten collinear starts. The list's distances and energies, per Rh, are from rougher runs with fewer k-points, on the structure relaxed from parallel spins. With the two compared states relaxed and with the full k-points, the best other state of short period (spins opposed in 2/3 of the pairs at 5.72 Å) lies 37 meV per Rh higher. An order that turns over less often, as with two layers up and two down, or unevenly, as with one spin in four, lies closer to parallel spins, at +22 meV per Rh with the full k-points, but isn't counted as the best other state. At least one more order whose period is longer than the shortest in its direction lies closer too, and isn't counted either. The list leaves out further states, from +52 up.", "It is a half-metal, with its gap in the majority spin.", "The ground state leaves out spin–orbit coupling, which is strong on Rh, and can change or remove the moments, and with them the order and any gap."]}}